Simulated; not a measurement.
{"series": "Adsorption of the halogens on Si(100)-(2×1), with one H on each dimer atom", "what_changes": "the halogen", "about": "These values are gathered from the members' own records, and the series may have further members that aren't given here. A pair of members is compared in the methods that have both. The methods disagree on it if two put it in opposite orders, each by more than any stated margin, and it's otherwise too close to tell if one is within that margin. Signs are counted likewise. A percentage is null where the mean size is within the margin. Agreement between methods doesn't show that they're right.", "quantities": [{"quantity": "adsorption energy, in eV", "methods_and_checks": ["Plane-wave PAW DFT, with one adsorbate in a periodic slab's cell. A learned potential proposed the poses, r²SCAN+rVV10 relaxed the best, and the other functionals took its lowest structure, which they relaxed again on metals and left as it was elsewhere, so another form may be lower in them. Each value is for the lowest structure found in which the adsorbate stays whole, counted from the clean slab and the free adsorbate, and is negative for binding. A member that reacted in every start, or in effect in its lowest structure, is missing. Reactions weren't searched for and no barrier was calculated, so a member with no remark on a lower product may be only metastable too. Members can also differ in their cell, as each one's coverage shows, and unlike surfaces in their slab's thickness and in how fully they're ended."], "members": [{"member": "Cl2", "note": "0.8 per nm²; no bond to the surface; the search also met a lower product of a reaction, at -3.66 eV in r²SCAN+rVV10; its class is unchecked against measurements", "r²SCAN+rVV10": -0.26, "rev-vdW-DF2": -0.29, "RPBE-D3": -0.24, "HSE06-D3": -0.29, "ωB97M-V": -0.18}, {"member": "Br2", "note": "0.8 per nm²; Br partly bonded to the surface's H at 2.09 Å; the search also met a lower product of a reaction, at -2.86 eV in r²SCAN+rVV10; its class is unchecked against measurements", "r²SCAN+rVV10": -0.36, "rev-vdW-DF2": -0.39, "RPBE-D3": -0.34, "HSE06-D3": -0.43, "ωB97M-V": -0.21}], "agreement": {"margin": 0.05, "all methods": {"on_each_member's_sign": {"agree": 2, "disagree": 0}, "on_each_pair's_order": {"agree": 0, "disagree": 0, "too_close_to_tell": 1}}, "rev-vdW-DF2 against r²SCAN+rVV10": {"on_each_member's_sign": {"agree": 2, "disagree": 0}, "on_each_pair's_order": {"agree": 1, "disagree": 0}, "mean_difference": -0.03, "mean_absolute_difference_as_percent_of_the_mean_size": 9.7, "mean_absolute_difference_in_changes_between_members_as_percent_of_their_mean_size": 0.0}, "RPBE-D3 against r²SCAN+rVV10": {"on_each_member's_sign": {"agree": 2, "disagree": 0}, "on_each_pair's_order": {"agree": 1, "disagree": 0}, "mean_difference": 0.02, "mean_absolute_difference_as_percent_of_the_mean_size": 6.5, "mean_absolute_difference_in_changes_between_members_as_percent_of_their_mean_size": 0.0}, "HSE06-D3 against r²SCAN+rVV10": {"on_each_member's_sign": {"agree": 2, "disagree": 0}, "on_each_pair's_order": {"agree": 1, "disagree": 0}, "mean_difference": -0.05, "mean_absolute_difference_as_percent_of_the_mean_size": 16.1, "mean_absolute_difference_in_changes_between_members_as_percent_of_their_mean_size": 40.0}, "ωB97M-V against r²SCAN+rVV10": {"on_each_member's_sign": {"agree": 2, "disagree": 0}, "on_each_pair's_order": {"agree": 0, "disagree": 0, "too_close_to_tell": 1}, "mean_difference": 0.115, "mean_absolute_difference_as_percent_of_the_mean_size": 37.1, "mean_absolute_difference_in_changes_between_members_as_percent_of_their_mean_size": 70.0}}}]}